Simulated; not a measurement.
{"title": "Ordered monolayers of R–COOH (R = phenyl) on bare Ta(110)", "method": "Plane-wave PAW DFT in VASP 6.6.1, at 0 K with no vibrations. rev-vdW-DF2 relaxed the structures, and r²SCAN+rVV10, optB88-vdW and BEEF-vdW are single points on those. The three vdW-DFs use VASP's recommended PAW datasets at 500 eV, and r²SCAN+rVV10 harder ones at 600 eV. The single points have real-space projectors, a dipole correction and on a metal a finer mesh of k-points than the relaxations. Smearing is Gaussian, of 0.15 eV on a metal and otherwise 0.03, and energies are extrapolated to none. At each density, rigid molecules with extended chains were packed from random starts, the learned potential PET-MAD-S with D3 relaxed and varied the best of those, and DFT relaxed the lowest few. The free molecule is the lowest of up to four conformers, with its chain extended. A second search on the potential began from the lowest arrangements of the heads and their protons that it had found with ethyl tails. A further search started with a ring lying flat on the face, and kept only layers whose every molecule is bound to it.", "known_errors": "This kind of calculation missed our marks against measured monolayers, each of which was compared at its measured density, or else at the one with the lowest energy per molecule. For 33 layers the change of work function was off by 0.5 to 0.6 eV (69 to 87%, by the functional), mostly too negative, which is about as poor as guessing one value. Only 8 of those were measured from a clean face, and there rev-vdW-DF2 was off by 0.4 eV (56%). The tilts of 22 were off by 23° (109%), mostly too large. The thicknesses of 13 were off by 18%, and the densities of 18 by 19%, both mostly too small. The energies are unchecked. A second, harder search of 55 random layers found a packing over 0.1 eV lower for 3 of them, by up to 0.3 eV (16%). It moved their changes of work function, which depend strongly on the packing, by about 0.14 eV (12%) on average, and by up to 1.6 eV. Finer k-points moved 16 layers' energies by at most 0.02 eV (0.3% on average). The layer is a perfect crystal with at most three molecules in its cell, on a flat face. So small a cell can space the heads unevenly, which overstates a layer's crowding. A real layer has disordered chains, domains and pinholes, and may rebuild the face, as thiolates do on Cu, Ag and Au by binding adatoms. The search started from the stated form of the head, with acidic protons free to move, so another form may be lower. No barrier to forming the layer, or to its falling apart, was calculated. The energies leave out the entropy that a gas loses on binding, and any solvent, so they don't by themselves say which density forms. ", "face": {"name": "bare Ta(110)", "made": "The slab was cut from the bulk crystal, with 4 atomic layers. The lowest 2 are held at the bulk's places. It keeps the lattice constants of r²SCAN+rVV10, and was relaxed again in each layer's own cell."}, "molecule": {"formula": "C₇H₆O₂", "smiles": "OC(=O)c1ccccc1", "R": "phenyl"}, "equation": "R–COOH → RCOO* + ½ H₂", "notation": "* marks what is on the face, and a negative energy is downhill from the clean face and the gas. A tilt is from the face's normal, and the thickness runs from the clean face's highest atom to each molecule's highest, both other than H, and is averaged over the cell's molecules. The change of work function is that of the vacuum level over the face, against that under the slab.", "layers": [{"molecules_per_nm²": 5.21, "area_per_molecule_Å²": 19.2, "molecules_in_the_cell": 2, "k_points": "6×8", "energy_of_the_equation_per_molecule_eV": {"rev-vdW-DF2": -3.15, "r²SCAN+rVV10": -3.55, "optB88-vdW": -3.31, "BEEF-vdW": -2.34}, "energy_per_area_in_rev-vdW-DF2_eV_per_nm²": -16.4, "change_of_work_function_eV": {"rev-vdW-DF2": -1.28, "r²SCAN+rVV10": -1.42, "optB88-vdW": -1.21, "BEEF-vdW": -1.18}, "work_function_of_the_clean_slab_eV": {"rev-vdW-DF2": 5.01, "r²SCAN+rVV10": 5.02, "optB88-vdW": 4.99, "BEEF-vdW": 5.01}, "tilt_of_each_tail_degrees": [11, 20], "thickness_Å": 6.0, "each_molecule's_bonds_to_the_face_Å": ["O–Ta 2.06, O–Ta 2.13, O–Ta 2.13, O–Ta 2.27, C–Ta 2.36, C–Ta 2.69", "O–Ta 2.11, O–Ta 2.16, O–Ta 2.16, O–Ta 2.26, O–Ta 2.26, C–Ta 2.26, C–Ta 2.74, C–Ta 2.90"], "packings_relaxed_with_the_potential": 236, "DFT's_other_packings_above_it_eV_per_molecule": [0.02, 0.08, 0.14, 0.16], "notes_on_the_results": {"doubts": ["A carboxylate has bent over, and binds through its carbon too, with two single C–O bonds. Its dipole is unlike the upright form's."]}}, {"molecules_per_nm²": 4.35, "area_per_molecule_Å²": 23.0, "molecules_in_the_cell": 2, "k_points": "5×7", "energy_of_the_equation_per_molecule_eV": {"rev-vdW-DF2": -3.61, "r²SCAN+rVV10": -4.03, "optB88-vdW": -3.75, "BEEF-vdW": -2.97}, "energy_per_area_in_rev-vdW-DF2_eV_per_nm²": -15.7, "change_of_work_function_eV": {"rev-vdW-DF2": -1.16, "r²SCAN+rVV10": -1.29, "optB88-vdW": -1.09, "BEEF-vdW": -1.06}, "work_function_of_the_clean_slab_eV": {"rev-vdW-DF2": 5.01, "r²SCAN+rVV10": 5.0, "optB88-vdW": 4.99, "BEEF-vdW": 5.0}, "tilt_of_each_tail_degrees": [19, 21], "thickness_Å": 5.9, "each_molecule's_bonds_to_the_face_Å": ["O–Ta 2.09, O–Ta 2.12, O–Ta 2.15, O–Ta 2.18, C–Ta 2.33, C–Ta 2.55", "O–Ta 2.09, O–Ta 2.17, O–Ta 2.21, O–Ta 2.23, O–Ta 2.29, C–Ta 2.34, C–Ta 2.47, C–Ta 2.71"], "packings_relaxed_with_the_potential": 238, "DFT's_other_packings_above_it_eV_per_molecule": [0.3, 0.38], "notes_on_the_results": {"doubts": ["A carboxylate has bent over, and binds through its carbon too, with two single C–O bonds. Its dipole is unlike the upright form's."]}}, {"molecules_per_nm²": 3.72, "area_per_molecule_Å²": 26.8, "molecules_in_the_cell": 2, "k_points": "4×8", "energy_of_the_equation_per_molecule_eV": {"rev-vdW-DF2": -3.68, "r²SCAN+rVV10": -4.1, "optB88-vdW": -3.81, "BEEF-vdW": -3.09}, "energy_per_area_in_rev-vdW-DF2_eV_per_nm²": -13.7, "change_of_work_function_eV": {"rev-vdW-DF2": -1.29, "r²SCAN+rVV10": -1.44, "optB88-vdW": -1.23, "BEEF-vdW": -1.19}, "work_function_of_the_clean_slab_eV": {"rev-vdW-DF2": 5.0, "r²SCAN+rVV10": 5.01, "optB88-vdW": 4.99, "BEEF-vdW": 5.01}, "tilt_of_each_tail_degrees": [20, 35], "thickness_Å": 5.7, "each_molecule's_bonds_to_the_face_Å": ["O–Ta 2.10, O–Ta 2.19, O–Ta 2.20, O–Ta 2.23, O–Ta 2.26, C–Ta 2.34, C–Ta 2.42, C–Ta 2.74", "O–Ta 2.11, O–Ta 2.14, O–Ta 2.16, O–Ta 2.19, C–Ta 2.34, C–Ta 2.53, C–Ta 2.94"], "packings_relaxed_with_the_potential": 238, "DFT's_other_packings_above_it_eV_per_molecule": [0.04, 0.05, 0.08], "notes_on_the_results": {"doubts": ["A carboxylate has bent over, and binds through its carbon too, with two single C–O bonds. Its dipole is unlike the upright form's."]}}], "between_the_densities": {"molecules_per_nm²_with_the_lowest_energy_per_molecule": {"rev-vdW-DF2": 3.72, "r²SCAN+rVV10": 3.72, "optB88-vdW": 3.72, "BEEF-vdW": 3.72}, "one_density_is_within_0.05_eV_of_the_lowest_in_every_method": true, "energy_of_each_added_molecule_eV": {"from 3.72 to 4.35 per nm²": {"rev-vdW-DF2": -3.2, "r²SCAN+rVV10": -3.6, "optB88-vdW": -3.4, "BEEF-vdW": -2.3}, "from 4.35 to 5.21 per nm²": {"rev-vdW-DF2": -0.9, "r²SCAN+rVV10": -1.2, "optB88-vdW": -1.1, "BEEF-vdW": 0.8}}, "note": "An added molecule's energy is a small difference between two layers, which magnifies their errors several times."}, "structure_of_one_layer": {"molecules_per_nm²": 4.35, "cell_Å": [[-0.0, 8.068, 0.0], [-5.705, 0.0, 0.0], [0.0, 0.0, 30.0]], "atoms_Å": ["Ta -1.90 1.34 1.00 held", "Ta -0.95 2.69 3.33 held", "Ta -0.04 4.01 5.64", "Ta -4.87 5.27 7.96", "Ta -2.85 4.03 1.00 held", "Ta -1.90 5.38 3.33 held", "Ta -0.93 6.71 5.70", "Ta 0.20 -0.00 7.99", "Ta -3.80 6.72 1.00 held", "Ta -2.85 0.00 3.33 held", "Ta -1.88 1.36 5.59", "Ta -1.03 2.61 7.97", "Ta -4.75 1.34 1.00 held", "Ta -3.80 2.69 3.33 held", "Ta -2.89 4.03 5.64", "Ta -2.04 5.35 7.97", "Ta 0.00 4.03 1.00 held", "Ta -4.75 5.38 3.33 held", "Ta -3.79 6.73 5.70", "Ta -2.71 0.12 7.96", "Ta -0.95 6.72 1.00 held", "Ta 0.00 0.00 3.33 held", "Ta -4.73 1.36 5.63", "Ta -3.84 2.73 7.97", "O -5.08 6.74 9.56", "C -3.86 7.42 9.83", "O -2.71 6.68 9.48", "C -3.80 7.96 11.22", "C -2.65 7.78 12.00", "C -2.62 8.21 13.32", "C -3.72 8.86 13.88", "C -4.87 9.05 13.10", "C -4.91 8.59 11.79", "H -1.78 7.27 11.57", "H -1.73 8.03 13.92", "H -3.69 9.21 14.91", "H -5.73 9.58 13.51", "H -5.82 8.75 11.19", "O -6.42 4.33 9.35", "C -5.12 3.82 9.77", "O -5.19 2.42 9.54", "C -4.73 4.19 11.16", "C -5.57 4.94 11.98", "C -5.18 5.27 13.27", "C -3.94 4.84 13.76", "C -3.10 4.08 12.95", "C -3.49 3.76 11.65", "H -6.54 5.27 11.59", "H -5.84 5.87 13.90", "H -3.63 5.11 14.78", "H -2.14 3.73 13.33", "H -2.82 3.16 11.01"]}, "run_times": ["rev-vdW-DF2 relaxation of a molecule in VASP, with the learned potential PET-MAD-S choosing the steps (15 atoms): 346 s on 32 vCPUs (AMD EPYC).", "single points of a molecule in VASP, in rev-vdW-DF2, optB88-vdW, BEEF-vdW (15 atoms): 244 s on 32 vCPUs (AMD EPYC).", "single points of a molecule in VASP, in r²SCAN+rVV10 (15 atoms): 182 s on 32 vCPUs (AMD EPYC).", "rev-vdW-DF2 relaxation of a molecule in VASP, with the learned potential PET-MAD-S choosing the steps (2 atoms): 160 s on 8 vCPUs (AMD EPYC).", "single points of a molecule in VASP, in rev-vdW-DF2, optB88-vdW, BEEF-vdW (2 atoms): 206 s on 8 vCPUs (AMD EPYC).", "single points of a molecule in VASP, in r²SCAN+rVV10 (2 atoms): 183 s on 8 vCPUs (AMD EPYC).", "search over packings with the learned potential PET-MAD-S and D3, 21 runs (40 to 56 atoms): 193 to 368 s each on 32 vCPUs (AMD EPYC, Intel Xeon).", "rev-vdW-DF2 relaxation in VASP, with the learned potential PET-MAD-S choosing the steps, 16 runs (20 to 48 atoms): 506 to 2,916 s each on 16 vCPUs (AMD EPYC, Intel Xeon).", "single points in VASP, in rev-vdW-DF2, optB88-vdW, BEEF-vdW, 6 runs (20 to 48 atoms): 1,692 to 2,716 s each on 16 vCPUs (AMD EPYC).", "single points in VASP, in r²SCAN+rVV10, 6 runs (20 to 56 atoms): 2,371 to 3,527 s each on 32 vCPUs (AMD EPYC, Intel Xeon).", "single points in VASP, in rev-vdW-DF2, with spin (48 atoms): 722 s on 16 vCPUs (AMD EPYC).", "rev-vdW-DF2 relaxation in VASP, with the learned potential PET-MAD-S choosing the steps, 10 runs (52 to 56 atoms): 748 to 3,394 s each on 32 vCPUs (AMD EPYC).", "single points in VASP, in rev-vdW-DF2, optB88-vdW, BEEF-vdW, 2 runs (52 to 56 atoms): 1,844 to 2,002 s each on 32 vCPUs (AMD EPYC).", "single points in VASP, in rev-vdW-DF2, with spin, 2 runs (52 to 56 atoms): 480 to 744 s each on 32 vCPUs (AMD EPYC, Intel Xeon)."]}